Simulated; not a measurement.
{"property": "nucleation of a metal on a surface: a small cluster, flat against heaped", "metal": "Bi", "atoms": 2, "substrate": "bare β-Mo₂N(001)", "series": ["Bi clusters on bare β-Mo₂N(001), by the number of atoms", "Clusters of 2 atoms on bare β-Mo₂N(001), by the metal", "Clusters of 2 Bi atoms, by the substrate"], "slab": "The slab was cut from the bulk crystal, with 4 atomic layers. The lowest 2 are held at the bulk's places. Its cell has 96 atoms. In r²SCAN+rVV10 this slab is slightly lower with weak magnetic moments, which may be an artefact of the functional.", "method": "Plane-wave PAW DFT, with a dipole correction, a 3×3 k-mesh and 0.15 eV of Gaussian smearing, from which the energies are extrapolated to none. PBEsol (cutoff 510 eV) chose the structures. r²SCAN+rVV10 (510 eV) and RPBE (510 eV) relaxed those again wherever they give a value, with no wider search. All are on r²SCAN+rVV10's lattice. In the DFT code each final energy had a search for lower electronic states with collinear spins, which doesn't try every magnetic order. There is no spin–orbit, zero-point or thermal term, and no vibrations were calculated. The free atom is in each method's lowest state, which needn't be the real atom's.", "search": "The learned potentials PET-MAD-S v1.6.0 and PET-OMat-S v1.0.0 (with D3) and a third one relaxed 350 random, grown and altered starts, and any that split or came within 4.3 Å of its periodic image was dropped. PBEsol at 450 eV on a 2×2 k-mesh shifted off Γ began to relax 11 of their low structures, and went on with 7, of which 4 had the full settings. A potential also chose some of the relaxations' steps, but every structure here ends on DFT's own forces (at most 0.06 eV/Å, or 0.08 in the other relaxed methods).", "definitions": "A cluster is heaped if an atom sits on top of others, or stands over 1.2 Å above one and clearly further from the slab, so an upright one counts. Any other is called flat, and can be tilted, puckered or even three-dimensional. Either may be a saddle. One under which a bond of the slab has parted counts apart, as reacted. Reactions, alloying and defects weren't searched for. But for their difference, the energies are of the lower of flat and heaped, and a positive binding is a gain.", "known_errors": "This method missed our own marks against measurements. In r²SCAN+rVV10, dimers' binding on metals had a median error of 47% (0.09 eV; always guessing the measured median gives 34%), too strong in 6 of 14, with the right sign in 10 of 11 changes over 0.1 eV. Lone atoms' binding, nearly all on metals, had a median error of 26% (0.53 eV; always guessing the measured median gives 15%), too strong in 21 of 26, with the right sign in 48 of 62 changes over 0.1 eV. Whether the flat cluster of six is the lower gave the observed wetting in 50 of 59 pairs, and wrongly said 'wets' in 9 and 'does not wet' in 0, while guessing that metals alone are wetted gets 50. No nitride, silica or passivated face was among these. A search of twice the effort from another seed, on 25 random pairs of this sort, ended over 0.1 eV lower for 8 of 129 structures and as much higher for 1 (by at most 1.2 eV, or 11% of that one's binding against free atoms). It found 6 forms that the first hadn't, and missed 3. With a denser mesh (and a metal one layer thicker) or a wider sheet, the binding per atom of 12 clusters of four against free atoms moved by at most 0.09 eV (2%). Heaped less flat moved by at most 0.11 eV (10% of its mean size), but for one case whose new search missed the lowest heap, by 2.0 eV.", "doubts": ["Some of these results are doubtful; see the notes after them."], "energies_eV": {"binding per atom, against lone adatoms": {"PBEsol": -0.68, "r²SCAN+rVV10": -0.7, "RPBE": -0.61}, "binding of the last atom, against a lone adatom": {"PBEsol": -1.35, "r²SCAN+rVV10": -1.39, "RPBE": -1.23}, "binding per atom, against free atoms": {"PBEsol": 3.8, "r²SCAN+rVV10": 3.49, "RPBE": 2.78}}, "agreement_on_the_sign": {"binding per atom, against lone adatoms": "all 3 methods agree"}, "structures_in_PBEsol": {"surface_cell_ang": [[12.01, 0.0], [0.0, 12.01]], "flat": {"shape": "a line", "raised_atoms": 0, "distances_between_neighbours_ang": [3.33], "each_atom's_nearest_in_the_slab_ang": ["Mo 2.92, Mo 2.94, Mo 2.96, Mo 3.03", "N 2.50"], "heights_over_the_clean_slab's_highest_atom_but_H_ang": [1.82, 2.05], "largest_move_of_a_slab_atom_but_H_ang": 0.42, "bader_charge_e": -0.17, "atoms'_Hirshfeld_moments_muB": [0.0, 0.0], "moment_of_the_cell_muB": 0.0, "work_function_eV": 4.02, "binding_within_the_cluster_lifted_off_and_frozen_eV": 1.68, "binding_of_that_frozen_cluster_to_the_slab_eV": 5.91, "distance_to_its_periodic_image_ang": 8.7, "atoms_from_its_middle_ang": ["Bi -1.66 0.03 -0.11", "Bi 1.66 -0.03 0.11"], "nearest_slab_atoms_ang": ["N 1.25 0.00 -2.35", "Mo -0.33 -1.56 -2.17", "Mo -3.17 1.48 -2.18", "Mo -0.24 1.47 -2.28", "Mo 2.82 1.56 -2.17", "Mo 2.74 -1.47 -2.30", "Mo -3.21 -1.45 -2.26"]}, "heaped": {"shape": "a line", "raised_atoms": 1, "distances_between_neighbours_ang": [2.89], "each_atom's_nearest_in_the_slab_ang": ["N 5.40", "N 2.52"], "heights_over_the_clean_slab's_highest_atom_but_H_ang": [4.92, 2.04], "largest_move_of_a_slab_atom_but_H_ang": 0.47, "bader_charge_e": -0.21, "atoms'_Hirshfeld_moments_muB": [1.6, 0.0], "moment_of_the_cell_muB": 1.7, "work_function_eV": 4.13, "binding_within_the_cluster_lifted_off_and_frozen_eV": 2.7, "binding_of_that_frozen_cluster_to_the_slab_eV": 1.63, "distance_to_its_periodic_image_ang": 12.0, "atoms_from_its_middle_ang": ["Bi 0.05 -0.06 1.44", "Bi -0.05 0.06 -1.44"], "nearest_slab_atoms_ang": ["N -0.09 0.10 -3.96", "Mo -1.62 -1.44 -3.73", "Mo 1.40 -1.38 -3.86", "Mo 1.46 1.64 -3.74", "Mo -1.57 1.58 -3.86"]}}, "lone_adatom": {"binding_against_the_free_atom_eV": {"PBEsol": 4.47, "r²SCAN+rVV10": 4.18, "RPBE": 3.39}, "in_PBEsol": {"each_atom's_nearest_in_the_slab_ang": ["Mo 2.89, Mo 2.89, Mo 2.93, Mo 2.93"], "heights_over_the_clean_slab's_highest_atom_but_H_ang": [1.75], "largest_move_of_a_slab_atom_but_H_ang": 0.07, "bader_charge_e": -0.26, "atoms'_Hirshfeld_moments_muB": [0.0], "moment_of_the_cell_muB": 0.0, "work_function_eV": 4.11}}, "free_atom's_unpaired_electrons": {"PBEsol": 3.0, "r²SCAN+rVV10": 3.0, "RPBE": 3.0}, "clean_slab_in_PBEsol": {"work_function_eV": 3.91}, "notes_on_the_results": {"doubts": ["With 2 Bi, a heaped structure that was about 1.3 eV lower on the rough settings didn't keep that form as it was relaxed further. So the heaped one that is left lies high, and the energies that would rest on it are left out.", "The clean slab is magnetic in r²SCAN+rVV10, which may be an artefact, and the energies there include whatever of that magnetism the metal quenches."]}, "run_times": ["relaxations with a learned potential, and not DFT, 6 runs (97 to 98 atoms): 1 to 12 s each on one shared H100.", "search for a cluster's structures on the learned potential PET-MAD-S v1.6.0, 2 runs (97 to 98 atoms): 257 to 418 s each on 8 vCPUs (AMD EPYC, Intel Xeon).", "search for a cluster's structures on the learned potential PET-OMat-S v1.0.0, 2 runs (97 to 98 atoms): 172 to 411 s each on 8 vCPUs (AMD EPYC).", "PBEsol points of a first look at a cluster, in the DFT code, 4 runs (97 to 98 atoms): 116 to 172 s each on 8 vCPUs (AMD EPYC 9755, Intel Xeon).", "PBEsol points of a first look at a cluster (first steps chosen on PET-MAD-S v1.6.0, corrected to them), in the DFT code, 3 runs (97 to 98 atoms): 109 to 787 s each on 8 vCPUs (AMD EPYC 9755, Intel Xeon).", "PBEsol points of a first look at a cluster (first steps chosen on PET-OMat-S v1.0.0, corrected to them), in the DFT code, 7 runs (97 to 98 atoms): 88 to 309 s each on 8 vCPUs (AMD EPYC, AMD EPYC 9755, Intel Xeon).", "PBEsol points that relax a cluster (first steps chosen on PET-MAD-S v1.6.0, corrected to them), in the DFT code (98 atoms): 197 s on 8 vCPUs (AMD EPYC).", "PBEsol points that relax a cluster (first steps chosen on PET-OMat-S v1.0.0, corrected to them), in the DFT code, 3 runs (98 atoms): 223 to 300 s each on 8 vCPUs (AMD EPYC, Intel Xeon).", "PBEsol points that relax a cluster, in the DFT code, 2 runs (98 atoms): 45 to 243 s each on 8 vCPUs (AMD EPYC, Intel Xeon).", "PBEsol points that relax a cluster, with the search for lower states (first steps chosen on PET-MAD-S v1.6.0, corrected to them), in the DFT code (98 atoms): 785 s on 32 vCPUs (AMD EPYC).", "PBEsol points that relax a cluster, with the search for lower states, in the DFT code, 2 runs (98 atoms): 304 to 750 s each on 32 vCPUs (AMD EPYC).", "PBEsol points that relax a cluster, with the search for lower states (first steps chosen on PET-OMat-S v1.0.0, corrected to them), in the DFT code, 2 runs (97 to 98 atoms): 1,115 to 2,216 s each on 32 vCPUs (Intel Xeon).", "r²SCAN+rVV10 points that relax a cluster, with the search for lower states (first steps chosen on PET-MAD-S v1.6.0, corrected to them), in the DFT code (98 atoms): 1,027 s on 32 vCPUs (AMD EPYC).", "RPBE points that relax a cluster, with the search for lower states (first steps chosen on PET-MAD-S v1.6.0, corrected to them), in the DFT code (98 atoms): 393 s on 32 vCPUs (AMD EPYC).", "PBEsol single points of a cluster lifted off its slab, with the search for lower states, in the DFT code, 2 runs (2 atoms): 13 to 27 s each on 8 vCPUs (AMD EPYC 9755).", "r²SCAN+rVV10 points that relax a cluster, with the search for lower states, in the DFT code (98 atoms): 1,213 s on 32 vCPUs (AMD EPYC).", "RPBE points that relax a cluster, with the search for lower states, in the DFT code (98 atoms): 1,747 s on 32 vCPUs (Intel Xeon).", "r²SCAN+rVV10 relaxation of a clean slab (96 atoms): 4,029 s on 16 vCPUs (AMD EPYC).", "PBEsol relaxation of a clean slab, 2 runs (96 atoms): 168 to 531 s each on 16 vCPUs (AMD EPYC).", "test of whether clusters break a slab's bonds, on the learned potential PET-MAD-S v1.6.0 (100 atoms): 168 s on 4 vCPUs (Intel Xeon).", "test of whether clusters break a slab's bonds, on the learned potential PET-OMat-S v1.0.0 (100 atoms): 118 s on 4 vCPUs (Intel Xeon).", "drawing of a cluster's random starts, 14 runs (97 to 102 atoms): 3 to 4 s each on 4 vCPUs (AMD EPYC, Intel Xeon).", "r²SCAN+rVV10 points that relax a cluster, with the search for lower states (first steps chosen on PET-OMat-S v1.0.0, corrected to them), in the DFT code (97 atoms): 2,486 s on 32 vCPUs (Intel Xeon).", "RPBE relaxation of a clean slab, 2 runs (96 atoms): 236 to 641 s each on 16 vCPUs (AMD EPYC).", "RPBE points that relax a cluster, with the search for lower states (first steps chosen on PET-OMat-S v1.0.0, corrected to them), in the DFT code (97 atoms): 383 s on 32 vCPUs (Intel Xeon).", "PBEsol single point of a clean slab, with the search for lower states, in the DFT code (96 atoms): 425 s on 16 vCPUs (AMD EPYC).", "PBEsol states of a free atom in the DFT code (1 atoms): 16 s on 8 vCPUs (AMD EPYC).", "r²SCAN+rVV10 single point of a clean slab, with the search for lower states, in the DFT code (96 atoms): 1,066 s on 16 vCPUs (AMD EPYC).", "r²SCAN+rVV10 states of a free atom in the DFT code (1 atoms): 66 s on 8 vCPUs (AMD EPYC).", "RPBE single point of a clean slab, with the search for lower states, in the DFT code (96 atoms): 553 s on 16 vCPUs (AMD EPYC).", "RPBE states of a free atom in the DFT code (1 atoms): 24 s on 8 vCPUs (AMD EPYC)."]}